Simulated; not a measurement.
{"film": "amorphous In–Zn oxide (In:Zn = 5:1)", "defect": "one F in place of an O", "series": "F atoms in place of O in amorphous In–Zn oxide (In:Zn = 5:1), from site to site", "method": "Plane-wave PAW DFT in our DFT code, at the one k-point (¼, ¼, ¼) and at the film's own fixed lattice. r²SCAN found the structures, with the middle of a smooth cutoff at 330 eV in the searches and then at 540 eV. HSE06, DD-PBE0 and HISS are single points at those structures, at 510 eV. DD-PBE0 has 1/ε∞ = 0.244 of exact exchange, by the film's calculated ε∞, and HISS is a double range-separated hybrid. An even number of electrons was relaxed without spin, and then tested for a lower magnetic state in r²SCAN, but not in the hybrids. \"HSE06, relaxed\" is no single point, but has each structure converged again in HSE06. At each charge DFT relaxed starting structures about the site. Where a first round of those gave a form of the wanted sort, with an even number of electrons, a learned potential proposed more. The lowest form of that sort was taken, which needn't be the lowest in the cell. Where hops were searched, it then settled, step by step, into any lower minimum that it reaches with its charge kept, either over less than 0.2 eV or, if that minimum is no hop away, by a way no higher than its lowest hop. The film wasn't annealed about it. At +1 it's the ion F⁻ at the chosen O's site, or within 2.5 Å of it. At −1, r²SCAN searched for a form that traps two further electrons on metals, of which one lies within 4.2 Å of that site or of the ion. Where there is none, or the level (+1/−1) lies over the conduction edge, it's a shallow donor as far as this search shows, and any such trap is at most metastable. Its starts had the ion at or beside its site, so that form and level are for an ion that has had no time to diffuse away. Parting into a neutral vacancy and a distant ion is often lower, and is estimated apart, where both were calculated. That adds the vacancy's formation energy to that of the added ion that is its cell's lowest in r²SCAN, with no interaction or barrier. Charge 0 wasn't searched, since all three traps of one electron that we tested gave it to the band in a larger cell. A hop moves the defect by over 1.5 Å, or changes which anions are bonded to each other. It keeps its charge all the way, and in r²SCAN has a barrier back of at least 0.15 eV. Ways on which the charge leaves for a band weren't aimed at, and don't count. A move of under 2.5 Å counts only if the ion both loses a metal and gains one. Changing places with an O was hardly searched. A hop may only cross the void that it's in, and leaving that can take several times as much, so the lowest doesn't show how mobile it is. Its hops were aimed at places between the film's atoms. Most leave its own site vacant, though an O may move in. Those by way of a second vacancy, which may be far lower, weren't searched. A hop's barrier is r²SCAN's highest saddle over the start, with no zero-point energy or correction for images. Where it has several, those within 0.1 eV of that one were tested too, and some lower ones, as where its prefactor is large. Its rate adds the waiting time over any of them that lengthens the wait by a quarter or more in some method. An untested one may still be the slowest. A rate is along that one way, and counts no time in any minimum but the start. A hop's end may fall further. A single hop may be undone, so these aren't the activation energies of diffusion. Climbing-image nudged elastic bands (NEBs) ran towards the likeliest neighbouring minima. A saddle was sought at each hump, and any that converged was relaxed down both sides, until saddles, or NEBs with no hump, joined the two ends, or a few rounds had run. The lowest hops found are given, with each sort of end in turn. Rates are from harmonic transition-state theory with quantum modes and no thermal expansion, times Skodje and Truhlar's tunnelling factor for a parabolic barrier. A prefactor is one saddle's rate divided by exp(−barrier/kT), so it includes the zero-point energy, which the barrier leaves out. Every method's rate has r²SCAN's prefactor, in which any other mode within 15 cm⁻¹ of zero counts as 15. The modes are the whole cell's, at the lower cutoff. Structures and charges are r²SCAN's. A way that was still unjoined after a few rounds of NEBs was dropped, unless those put it under every joined hop, in which case more were run. In, Ga and Zn count as bonded to O, F or N within 2.65, 2.35 and 2.5 Å, and to Cl within 0.35 more. Two anions are bonded within 2.1 Å, or 2.3 with Cl. A metal's count of O leaves out an added O₂. Its bond to O is broken or made if it passes that length by 0.15 Å on both sides.", "film's_making": "The film is modelled by 7 cubic, periodic and stoichiometric cells of 174 atoms, with no surface and no hydrogen of their own. A learned potential cooled each from a melt, at 30 K/ps from 1,900 to 700 K, at no pressure. Most compositions were cooled more slowly, but those like this one then tend to crystallise. 1 more of this film's cells was dropped for beginning to crystallise. r²SCAN relaxed the cells to zero pressure, though a cube keeps a shear stress of about 1 GPa, and aged them: it put a vacancy (neutral, and +2) or a proton at each O, or a hydride beside each metal atom, relaxed, undid that and relaxed again, and kept any form that was over 0.04 eV lower with no O–O or metal–metal bond. A wider search can still find lower ones. A sputtered or ALD film isn't made so, and its structure may differ.", "known_errors": "At 14 sites of seven such defects in two compositions, r²SCAN's search was repeated with about twice the starts and paths. Two, of F and Cl in an O's place, found lower starts and hadn't ended. Of the others' 14 lowest barriers, eight stayed within 0.05 eV, and six fell, by 3 to 23%, so a lower hop is often missed. Converged again in cells four times as large, in r²SCAN at the lower cutoff, 13 barriers moved by 0.06 eV (root mean square; 4% of their mean), and one of them by about 20%. Another, which moves 26 atoms, didn't converge there. At the same structures, 94 r²SCAN barriers, none of them O₂'s, differed in VASP by 0.05 eV (root mean square; 4% of their mean), and the oxide ion's by 9%. Against the RPA at the same structures, 131 barriers of F, Cl, N₂ and the oxide ion differed by 8% in r²SCAN, 4% in HSE06, 5% in DD-PBE0 and 14% in HISS (root mean squares, over their mean of 1.3 eV). These defects' prefactors weren't tested, and nor was the harmonic approximation.", "lab_check": "We know of no measured barrier or rate that is surely this defect's, so these values are unchecked.", "cell": {"atoms": "In60 Zn12 O102", "side_Å": 13.31, "film's_density_g/cm³": 6.63}, "site": "cell 2, site 88 (InZn2), an O that was chosen at random, apart from its cell's others", "charges": [{"charge": "+1", "start": {"it_is": "a fluoride ion", "its_anions": [{"atom": "F", "its_metals_(and_how_many_O_each_has)": "Zn at 1.98 Å (3 O), In at 2.10 Å (4 O)", "Bader_charge_e": -0.79}]}, "search": "18 relaxations at neighbouring places, 5 NEBs and 7 saddles, some of which may be the same", "hops": [{"hop": "F moves to another place", "its_move_Å": 3.72, "its_metals": {"kept": "none", "lost": "InZn", "gained": "InZn2"}, "from_its_site_at_the_start_and_the_end_Å": [0.3, 3.5], "an_O_ends_within_1_Å_of_where_it_was": false, "saddles_on_the_way": 1, "film's_change": {"furthest_move": "F by 3.72 Å", "move_over_0.5_Å": "1 F and 1 Zn", "bonds_broken": "1 Zn–O"}, "saddle": {"its_unstable_mode_moves_most": "F", "its_anions": [{"atom": "F", "its_metals_(and_how_many_O_each_has)": "Zn at 1.98 Å (4 O), In at 2.04 Å (5 O)", "Bader_charge_e": -0.8}], "atoms_within_3.5_Å_of_the_moving_F_xyz": "F 0.00 0.00 0.00; Zn 0.74 0.15 -1.83; In -0.97 0.05 1.79; O 1.34 -1.71 -1.33; O -0.32 1.88 -1.77; O 0.43 -1.58 2.04; O 0.06 2.43 1.17; O -2.47 1.21 0.84; In 0.90 -2.88 0.38; O -2.56 -1.50 1.07; Zn 1.51 2.82 0.09; In -1.47 2.90 -0.19; O -0.75 -0.59 -3.15; Zn -3.31 -0.28 -0.21", "imaginary_wavenumber_cm⁻¹": 111}, "end": {"it_is": "a fluoride ion", "its_anions": [{"atom": "F", "its_metals_(and_how_many_O_each_has)": "Zn at 2.01 Å (3 O), In at 2.14 Å (6 O), Zn at 2.32 Å (4 O)", "Bader_charge_e": -0.8}]}, "end_over_the_start_eV": {"r²SCAN": 1.75, "HSE06": 1.79, "DD-PBE0": 1.78, "HISS": 1.72, "HSE06, relaxed": 1.79}, "barrier_eV": {"r²SCAN": 2.07, "HSE06": 2.04, "DD-PBE0": 2.04, "HISS": 1.93, "HSE06, relaxed": 2.05}, "barrier's_range_across_methods": {"eV": 0.13, "percent_of_their_mean": 7}, "zero-point_change_eV": 0.07, "rates": {"100 °C": {"prefactor_THz": 0.071, "log10_of_the_rate_per_second": {"r²SCAN": -17.1, "HSE06": -16.7, "DD-PBE0": -16.7, "HISS": -15.3, "HSE06, relaxed": -16.9}, "range_in_decades": 1.8}, "250 °C": {"prefactor_THz": 0.094, "log10_of_the_rate_per_second": {"r²SCAN": -8.9, "HSE06": -8.7, "DD-PBE0": -8.7, "HISS": -7.6, "HSE06, relaxed": -8.8}, "range_in_decades": 1.3}, "400 °C": {"prefactor_THz": 0.11, "log10_of_the_rate_per_second": {"r²SCAN": -4.5, "HSE06": -4.2, "DD-PBE0": -4.3, "HISS": -3.4, "HSE06, relaxed": -4.4}, "range_in_decades": 1.0}}}], "barriers_of_the_other_hops_that_were_found,_in_r²SCAN_at_the_lower_cutoff_eV": [2.28, 3.09]}], "note_on_the_runs": "A run of rough relaxations has up to four, with the time of all and the steps of the longest.", "run_times": ["rough r²SCAN relaxations of a search, in our DFT code, 5 runs (174 atoms): 578 to 1,452 s each on 4 vCPUs (AMD EPYC, Intel Xeon).", "rough r²SCAN bands, with their saddles and descents, in our DFT code, 5 runs (174 atoms): 1,504 to 4,897 s each on 4 vCPUs (AMD EPYC, Intel Xeon).", "r²SCAN saddle search and single point, in our DFT code (174 atoms): 368 s on 8 vCPUs (AMD EPYC 9755).", "single points in HSE06, DD-PBE0, HISS, with the search for lower states, in our DFT code (174 atoms): 1,080 s on 16 vCPUs (AMD EPYC).", "HSE06 saddle search and single point, in our DFT code (174 atoms): 1,290 s on 16 vCPUs (Intel Xeon 6975P-C).", "r²SCAN relaxation and single point, in our DFT code (174 atoms): 291 s on 8 vCPUs (AMD EPYC 9755).", "single points in HSE06, DD-PBE0, HISS, with the search for lower states, in our DFT code (174 atoms): 44 s on one H100.", "HSE06 relaxation and single point, in our DFT code (174 atoms): 974 s on 16 vCPUs (Intel Xeon).", "the whole cell's rough r²SCAN force constants, by finite differences, in our DFT code, 2 runs (174 atoms): 236 to 244 s each on one H100."]}